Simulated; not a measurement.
{"material": "P6/mmm YGa₂(0001) on P6₃/mmc WSe₂(0001)", "family": "metals on semiconductors and insulators", "design": {"substrate": "WSe2", "film": "YGa2", "fit": 1}, "method": "One abrupt interface between two stoichiometric slabs in vacuum, at 0 K, with the film strained to the substrate. Indices are on the axes of each space group's standard setting. Each crystal was relaxed beforehand in r²SCAN+rVV10 in VASP. The learned potential PET-MAD ranked its faces and endings, and with D3 chose the arrangement, and but for magnetic metals and some other magnets set the film's thinning and inner displacements and each slab's far face, which DFT holds as they are. r²SCAN+rVV10 in our DFT code (PAW, 480 eV, dipole correction) relaxed up to 6 Å on each side of the interface, and the same atoms of each slab alone, for up to three pairs of endings. The values are those of the pair with the highest work of separation less the cost of its two cuts, which is the potential's less what the bare slabs gain in DFT. Band edges are those of the unstrained bulk crystals in HSE06, plus any spin–orbit shift from r²SCAN in VASP, lined up by the atoms' potentials in each slab's middle, and followed to the interface along any field there.", "check_against_measurements": {"summary": "The barriers were compared with published measurements on 249 pairs, whatever face was measured and with a pair's two barriers related by its measured gap, and were 0.45 eV off for electrons and 0.53 for holes (root mean square), with the largest misses on wide gaps. Their differences between two substrates under one metal beat predicting none, though for electrons only narrowly without the gaps of over 5 eV, but those between two metals on one substrate didn't: they were 0.44 eV off against 0.38, though 70% of those measured at 0.2 eV or more had the right sign. The works were compared with those of 62 pairs, mostly from liquid drops on ceramics or glass and then raised by 28% (the median by which the solid metals' calculated surface energies exceed their liquids' measured surface tensions), and were 0.76 J/m² too high on average, most of all on nitrides, SiC and diamond, and their differences were worse than predicting none (1.04 against 0.54 J/m²). The dipole is unchecked. Where two metals' barriers were calculated to differ by 0.65 eV or more, the measured difference was typically a third of that, so a ranking of metals is the calculation's, and may not hold in real contacts. The 25 electron barriers that were calculated at 0.6 eV or less, with 1.5 eV or more for holes, were 0.5 eV too low on average. About a fifth of the library was added after this comparison: most of its magnets, ordered alloys and semimetals, every crystal of over 24 atoms, and those with Pr, Nd or a noble gas. Eleven electron barriers with those metals, seven of them Cr's, were then 0.77 eV off, or 0.43 without Cr on BN, which was 2.2 eV too low. Three more were stopped unfinished.", "properties": {"electron barrier": {"bar": "missed, with an error in a change of substrate of 0.63 eV, against a bar of 0.40 and 1.31 for predicting no change", "least_change_taken_as_resolved": "0.65 eV"}, "hole barrier": {"bar": "missed, with an error in a change of substrate of 0.80 eV, against a bar of 0.40 and 1.71 for predicting no change", "least_change_taken_as_resolved": "0.8 eV"}}, "failed": {"a barrier's change between two metals on one substrate": "an error of 0.44 eV, against a bar of 0.40 and 0.38 for predicting no change", "work of separation": "an error in a change of 1.04 J/m², against a bar of 0.45 and 0.54 for predicting no change"}}, "known_limit": "Against measurements of liquid metals on crystals with a gap, this method's works of separation did worse than predicting no change. They are those of ideal, clean faces, and can be many times the measured ones, above all on diamond, SiC and nitrides.", "warnings": ["Nothing tests how far the two crystals would react in time, or whether this interface could be grown. Other faces, endings or oxygen contents can give very different values."], "substrate": {"formula": "WSe2", "space_group": "P6_3/mmc", "lattice_lengths_A": [3.299, 3.299, 13.083], "face": "(0001)", "cells_in_the_ending": 1, "outer_planes_before_relaxing": "Se, W at 1.7 Å", "on_the_relaxed_bare_face": "each element's outermost atom lies at a depth of 0.0 Å for Se and 1.7 Å for W", "hse06_gap_eV": 1.42, "r2scan_rvv10_gap_without_spin_orbit_coupling_eV": 1.12, "spin_orbit_coupling_included": true, "bare_ionisation_energy_eV": 5.12, "bare_electron_affinity_eV": 3.7}, "film": {"formula": "YGa2", "space_group": "P6/mmm", "lattice_lengths_A": [4.164, 4.164, 4.111], "face": "(0001)", "cells_in_the_ending": 1, "outer_planes_before_relaxing": "Y, Ga₂ at 2.1 Å", "on_the_relaxed_bare_face": "each element's outermost atom lies at a depth of 0.0 Å for Y and 1.6 Å for Ga", "note": "The lattice lengths are the unstrained crystal's, and the bare levels the strained film's.", "bare_work_function_eV": 3.22}, "fit": "4 cells of YGa₂(0001) on 7 of WSe₂(0001), with [2-1-10] along [5-4-10], in 66.0 Å² and 120 atoms; the film is strained by +4.8% and +4.8% in the plane and −7.0% along its normal", "values": {"electron_barrier_eV": 0.56, "hole_barrier_eV": 0.86, "work_of_separation_J_per_m2": 1.15, "shortest_distance_across_A": 2.83, "interface_dipole_eV": -1.04}, "standard_errors": {}, "definitions": {"electron_barrier_eV": "The substrate's conduction edge less the Fermi level.", "hole_barrier_eV": "The Fermi level less the substrate's valence edge.", "work_of_separation_J_per_m2": "The energy to part the interface into two relaxed slabs, with the film still strained.", "shortest_distance_across_A": "The shortest distance between an atom of the substrate and one of the film.", "interface_dipole_eV": "How far joining raises the film's levels against the substrate's, from where a common vacuum level puts them."}, "search": ["the learned potential PET-MAD, with D3's dispersion, relaxed 32 placings of 2 pairs of endings, and has a work of separation of 1.55 J/m² for this one", "WSe₂ ends, before relaxing and in one cell of its face, in Se, W at 1.7 Å", "YGa₂ ends, before relaxing and in one cell of its face, in Y, Ga₂ at 2.1 Å"], "other_endings": ["in the same DFT with YGa₂ ending in Ga₂, Y at 2.1 Å, which ranks 0.71 J/m² behind: electron barrier 0.39 eV, hole barrier 1.02 eV, dipole −0.09 eV and work of separation 0.41 J/m², with a bare work function of 4.00 eV for YGa₂ and Ga–Se nearest across (its joined cell's furthest atom, of Ga, moved 0.48 Å)"], "bonding": "shortest distance across 2.83 Å (Y–Se, the film's atom first); contacts within 1.17 times their covalent radii and 0.7 Å of both atoms' shortest: Y–Se 18.2 per nm² at 2.83–3.48 Å", "structure": {"cell_A": [[-1.65, 8.572, 0.0], [-6.599, -5.715, 0.0], [0.0, 0.0, 48.0]], "symbols": "Se W Se Se W Se Se W Se Se W Se Se W Se Se W Se Se W Se Se W Se Se W Se Se W Se Se W Se Se W Se Se W Se Se W Se Se W Se Se W Se Se W Se Se W Se Se W Se Se W Se Se W Se Se W Se Se W Se Se W Se Se W Se Se W Se Se W Se Se W Se Ga Ga Y Ga Ga Y Ga Ga Y Ga Ga Y Ga Ga Y Ga Ga Y Ga Ga Y Ga Ga Y Ga Ga Y Ga Ga Y Ga Ga Y Ga Ga Y", "substrate_atoms": 84, "positions_from_the_learned_potential_A": [[-3.29, -1.91, 6.64], [-4.95, -0.96, 8.3], [-3.3, -1.91, 9.96], [-4.95, -0.95, 13.28], [-3.3, -1.9, 14.94], [-4.95, -0.95, 16.61], [-3.3, -1.9, 19.82], [-4.95, -0.95, 21.48], [-3.3, -1.9, 23.15], [-4.92, -0.94, 26.42], [-3.29, -1.88, 28.13], [-5.01, -0.91, 29.7], [-4.94, 0.95, 6.64], [-6.59, 1.9, 8.3], [-4.95, 0.95, 9.96], [-6.6, 1.9, 13.28], [-4.95, 0.95, 14.94], [-6.6, 1.9, 16.61], [-4.95, 0.95, 19.82], [-6.6, 1.9, 21.48], [-4.95, 0.95, 23.15], [-6.62, 1.89, 26.43], [-4.93, 0.98, 28.09], [-6.57, 1.9, 29.8], [-1.64, 0.95, 6.64], [-3.3, 1.9, 8.3], [-1.65, 0.95, 9.96], [-3.3, 1.9, 13.28], [-1.65, 0.95, 14.94], [-3.3, 1.9, 16.61], [-1.65, 0.95, 19.82], [-3.3, 1.9, 21.48], [-1.65, 0.95, 23.15], [-3.28, 1.91, 26.43], [-1.65, 0.95, 28.14], [-3.31, 1.95, 29.8], [-3.29, 3.8, 6.64], [-4.95, 4.76, 8.3], [-3.3, 3.8, 9.96], [-4.95, 4.76, 13.28], [-3.3, 3.81, 14.94], [-4.95, 4.76, 16.61], [-3.3, 3.81, 19.82], [-4.95, 4.76, 21.48], [-3.3, 3.81, 23.15], [-4.97, 4.79, 26.43], [-3.33, 3.83, 28.09], [-4.98, 4.75, 29.8], [-6.59, 3.8, 6.64], [-6.59, -3.82, 8.3], [-6.59, 3.8, 9.96], [-6.6, -3.81, 13.28], [-6.6, 3.81, 14.94], [-6.6, -3.81, 16.61], [-6.6, 3.81, 19.82], [-6.6, -3.81, 21.48], [-6.6, 3.81, 23.15], [-6.62, -3.83, 26.42], [-6.6, 3.8, 28.09], [-6.55, -3.77, 29.71], [-6.59, -1.91, 6.64], [-1.65, 4.76, 8.3], [-6.59, -1.91, 9.96], [-1.65, 4.76, 13.28], [-6.6, -1.9, 14.94], [-1.65, 4.76, 16.61], [-6.6, -1.9, 19.82], [-1.65, 4.76, 21.48], [-6.6, -1.9, 23.15], [-1.68, 4.8, 26.42], [-6.61, -1.89, 28.05], [-1.66, 4.71, 29.71], [-1.64, 6.66, 6.64], [-1.65, -0.96, 8.3], [-1.65, 6.66, 9.96], [-1.65, -0.95, 13.28], [-1.65, 6.67, 14.94], [-1.65, -0.95, 16.61], [-1.65, 6.67, 19.82], [-1.65, -0.95, 21.48], [-1.65, 6.67, 23.15], [-1.65, -0.94, 26.47], [-1.67, 6.68, 28.13], [-1.66, -0.94, 29.99], [-4.13, 5.26, 41.36], [-2.48, 3.36, 41.36], [-4.95, 2.88, 39.74], [-4.13, 5.26, 37.78], [-2.48, 3.36, 37.8], [-4.95, 2.88, 35.92], [-4.0, 5.19, 33.82], [-2.41, 3.28, 34.15], [-4.96, 2.87, 32.17], [-3.31, 0.97, 41.36], [-1.66, -0.93, 41.36], [-4.13, -1.4, 39.74], [-3.3, 0.98, 37.78], [-1.65, -0.93, 37.8], [-4.18, -1.39, 35.93], [-3.43, 0.9, 33.83], [-1.66, -0.93, 34.3], [-3.82, -1.58, 32.12], [-7.43, 2.4, 41.36], [-5.78, 0.5, 41.36], [-1.65, 5.74, 39.74], [-7.43, 2.41, 37.78], [-5.78, 0.5, 37.8], [-1.64, 5.68, 35.93], [-7.44, 2.55, 33.83], [-5.88, 0.48, 34.16], [-1.66, 6.1, 32.11], [-6.61, -1.88, 41.36], [-4.96, -3.79, 41.36], [-0.83, 1.45, 39.74], [-6.6, -1.88, 37.78], [-4.95, -3.78, 37.8], [-0.79, 1.49, 35.93], [-6.6, -1.88, 33.41], [-4.93, -3.69, 34.16], [-1.15, 1.26, 32.11]], "relaxed_positions_A": [[-3.29, -1.91, 6.64], [-4.95, -0.96, 8.3], [-3.3, -1.91, 9.96], [-4.95, -0.95, 13.28], [-3.3, -1.9, 14.94], [-4.95, -0.95, 16.61], [-3.3, -1.9, 19.82], [-4.95, -0.95, 21.48], [-3.3, -1.9, 23.15], [-4.88, -1.0, 26.44], [-3.08, -1.82, 28.11], [-4.94, -0.97, 29.68], [-4.94, 0.95, 6.64], [-6.59, 1.9, 8.3], [-4.95, 0.95, 9.96], [-6.6, 1.9, 13.28], [-4.95, 0.95, 14.94], [-6.6, 1.9, 16.61], [-4.95, 0.95, 19.82], [-6.6, 1.9, 21.48], [-4.95, 0.95, 23.15], [-6.63, 1.83, 26.46], [-4.88, 0.94, 28.07], [-6.59, 1.85, 29.77], [-1.64, 0.95, 6.64], [-3.3, 1.9, 8.3], [-1.65, 0.95, 9.96], [-3.3, 1.9, 13.28], [-1.65, 0.95, 14.94], [-3.3, 1.9, 16.61], [-1.65, 0.95, 19.82], [-3.3, 1.9, 21.48], [-1.65, 0.95, 23.15], [-3.25, 1.92, 26.42], [-1.7, 0.76, 28.09], [-3.29, 1.93, 29.78], [-3.29, 3.8, 6.64], [-4.95, 4.76, 8.3], [-3.3, 3.8, 9.96], [-4.95, 4.76, 13.28], [-3.3, 3.81, 14.94], [-4.95, 4.76, 16.61], [-3.3, 3.81, 19.82], [-4.95, 4.76, 21.48], [-3.3, 3.81, 23.15], [-4.98, 4.81, 26.45], [-3.31, 3.85, 28.08], [-4.99, 4.76, 29.78], [-6.59, 3.8, 6.64], [-6.59, -3.82, 8.3], [-6.59, 3.8, 9.96], [-6.6, -3.81, 13.28], [-6.6, 3.81, 14.94], [-6.6, -3.81, 16.61], [-6.6, 3.81, 19.82], [-6.6, -3.81, 21.48], [-6.6, 3.81, 23.15], [-6.65, -3.86, 26.44], [-6.63, 3.76, 28.07], [-6.61, -3.81, 29.66], [-6.59, -1.91, 6.64], [-1.65, 4.76, 8.3], [-6.59, -1.91, 9.96], [-1.65, 4.76, 13.28], [-6.6, -1.9, 14.94], [-1.65, 4.76, 16.61], [-6.6, -1.9, 19.82], [-1.65, 4.76, 21.48], [-6.6, -1.9, 23.15], [-1.67, 4.83, 26.42], [-6.62, -1.9, 28.04], [-1.65, 4.74, 29.71], [-1.64, 6.66, 6.64], [-1.65, -0.96, 8.3], [-1.65, 6.66, 9.96], [-1.65, -0.95, 13.28], [-1.65, 6.67, 14.94], [-1.65, -0.95, 16.61], [-1.65, 6.67, 19.82], [-1.65, -0.95, 21.48], [-1.65, 6.67, 23.15], [-1.64, -0.95, 26.26], [-1.86, 6.75, 28.12], [-1.64, -0.94, 30.28], [-4.1, 5.23, 41.47], [-2.45, 3.33, 41.47], [-4.92, 2.86, 39.84], [-4.1, 5.24, 37.89], [-2.45, 3.33, 37.9], [-4.93, 2.86, 36.04], [-4.07, 5.21, 34.06], [-2.43, 3.33, 34.0], [-4.93, 2.87, 32.21], [-3.28, 0.95, 41.47], [-1.63, -0.95, 41.47], [-4.1, -1.43, 39.84], [-3.27, 0.95, 37.89], [-1.62, -0.95, 37.9], [-4.13, -1.44, 36.06], [-3.31, 0.95, 34.06], [-1.63, -0.95, 34.26], [-3.87, -1.49, 32.25], [-7.4, 2.38, 41.47], [-5.75, 0.47, 41.47], [-1.63, 5.71, 39.84], [-7.4, 2.38, 37.89], [-5.75, 0.48, 37.9], [-1.61, 5.68, 36.06], [-7.38, 2.42, 34.05], [-5.75, 0.47, 34.0], [-1.68, 5.94, 32.27], [-6.58, -1.91, 41.47], [-4.93, -3.81, 41.47], [-0.8, 1.43, 39.84], [-6.57, -1.91, 37.89], [-4.92, -3.81, 37.9], [-0.78, 1.47, 36.06], [-6.57, -1.89, 33.9], [-4.94, -3.79, 34.0], [-0.95, 1.26, 32.27]], "largest_force_eV_per_A": 0.069}, "run_times": ["structure search with the learned potential PET-MAD and D3 (120 atoms): 130 s on 16 vCPUs (AMD EPYC).", "r²SCAN+rVV10 potentials and edges of a bulk crystal in our DFT code (6 atoms): 6 s on 16 vCPUs (AMD EPYC).", "HSE06 band edges of a bulk crystal in our DFT code (6 atoms): 15 s on 16 vCPUs (AMD EPYC).", "r²SCAN+rVV10 relaxation of a slab in our DFT code, 3 runs (84 to 120 atoms): 117 to 881 s each on 16 vCPUs (AMD EPYC).", "r²SCAN+rVV10 single point of a slab in our DFT code, 3 runs (84 to 120 atoms): 129 to 474 s each on 16 vCPUs (AMD EPYC).", "r²SCAN+rVV10 relaxation of a slab in our DFT code, 2 runs (36 atoms): 83 to 115 s each on 16 vCPUs (AMD EPYC).", "r²SCAN+rVV10 single point of a slab in our DFT code, 2 runs (36 atoms): 70 to 75 s each on 16 vCPUs (AMD EPYC)."]}